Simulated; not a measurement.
{"series": "Wet etching by HO₂⁻, as an oxidant, with 3 further water molecules: Ge(GeH₃)–H, with H or F on the centre", "what_changes": "the number of F groups on the centre", "about": "These values are gathered from the members' own records, and the series may have further members that aren't given here. A pair of members is compared in the methods that have both. The methods disagree on it if two put it in opposite orders, each by more than any stated margin, and it's otherwise too close to tell if one is within that margin. Signs are counted likewise. A percentage is null where the mean size is within the margin. Agreement between methods doesn't show that they're right.", "quantities": [{"quantity": "the free-energy barrier at 25 °C, in kJ/mol, as the largest rise from the separate reactants, their complex or an intermediate", "methods_and_checks": ["Each cluster is a free molecule, whose name gives the bond that breaks after a dash, or as atoms 1 and 2 of its SMILES, and one step's rate isn't a film's etch rate. The functionals' values are def2-TZVPD single points by PySCF 2.15.1, in SMD water unless another continuum is named, on B3LYP-D4's structures, which a learned potential proposed, and with B3LYP-D4's vibrations. Any CCSD(T) is Psi4 1.11's DLPNO, with MP2's correction to the basis limit and ωB97M-V's solvation. The separate reactants are the cluster alone, and the etchant with its waters, each at 1 mol/L but for water, which is pure. Every method's barrier is along the path whose top is the lowest found by ωB97M-V, though it may start from a minimum beside that path, and every method's highest free energy is on that same path, which needn't be the lowest by the other methods. These calculations missed their check against measurements. ωB97M-V's barriers are 13 kJ/mol (17%) off on average for molecules in water, and order 49 of 53 clearly different pairs rightly, but its differences are about as far off as the measured ones are large. Against films' etch rates it's 27 kJ/mol (30%) off for Si, Ge and their compounds, and 44 (54%) too low for metals' oxides. It orders only 24 of 35 clear pairs of films rightly, and wrongly makes nitride faster than silica in dilute HF, and Ge slower than Si in H₂O₂.", "In our oxidations by peroxides, ωB97M-V is on average 14 kJ/mol (about 12% of the barrier) above CCSD(T) at 100 highest saddles whose O–O is over 1.7 Å, by up to 49, but on average level with it at 292 shorter ones. So a barrier with a long O–O is probably too high, and its choice between two mechanisms with unlike O–O lengths is unreliable.", "The products' complex is the lowest oxidised form that was found, which may lie further steps beyond the last saddle."], "members": [{"member": "GeH₂(GeH₃)–H", "note": "Oxidation in one step.", "ωB97M-V": 153.3, "PBE0-D3(BJ)": 126.6, "r²SCAN-D4": 94.8, "LC-ωPBE-D3(BJ)": 178.6, "ωB97M-V in C-PCM": 165.3}, {"member": "GeH(GeH₃)F–H", "note": "Oxidation in several steps.", "ωB97M-V": 121.6, "PBE0-D3(BJ)": 105.4, "r²SCAN-D4": 67.9, "LC-ωPBE-D3(BJ)": 150.3, "ωB97M-V in C-PCM": 119.8}, {"member": "Ge(GeH₃)F₂–H", "note": "Oxidation in several steps.", "ωB97M-V": 124.8, "PBE0-D3(BJ)": 103.7, "LC-ωPBE-D3(BJ)": 147.1, "ωB97M-V in C-PCM": 127.4}]}, {"quantity": "the path's highest free energy above the separate reactants at 25 °C, in kJ/mol", "methods_and_checks": ["Each cluster is a free molecule, whose name gives the bond that breaks after a dash, or as atoms 1 and 2 of its SMILES, and one step's rate isn't a film's etch rate. The functionals' values are def2-TZVPD single points by PySCF 2.15.1, in SMD water unless another continuum is named, on B3LYP-D4's structures, which a learned potential proposed, and with B3LYP-D4's vibrations. Any CCSD(T) is Psi4 1.11's DLPNO, with MP2's correction to the basis limit and ωB97M-V's solvation. The separate reactants are the cluster alone, and the etchant with its waters, each at 1 mol/L but for water, which is pure. Every method's barrier is along the path whose top is the lowest found by ωB97M-V, though it may start from a minimum beside that path, and every method's highest free energy is on that same path, which needn't be the lowest by the other methods. These calculations missed their check against measurements. ωB97M-V's barriers are 13 kJ/mol (17%) off on average for molecules in water, and order 49 of 53 clearly different pairs rightly, but its differences are about as far off as the measured ones are large. Against films' etch rates it's 27 kJ/mol (30%) off for Si, Ge and their compounds, and 44 (54%) too low for metals' oxides. It orders only 24 of 35 clear pairs of films rightly, and wrongly makes nitride faster than silica in dilute HF, and Ge slower than Si in H₂O₂.", "In our oxidations by peroxides, ωB97M-V is on average 14 kJ/mol (about 12% of the barrier) above CCSD(T) at 100 highest saddles whose O–O is over 1.7 Å, by up to 49, but on average level with it at 292 shorter ones. So a barrier with a long O–O is probably too high, and its choice between two mechanisms with unlike O–O lengths is unreliable.", "The products' complex is the lowest oxidised form that was found, which may lie further steps beyond the last saddle."], "members": [{"member": "GeH₂(GeH₃)–H", "ωB97M-V": 153.3, "PBE0-D3(BJ)": 126.6, "r²SCAN-D4": 94.8, "LC-ωPBE-D3(BJ)": 178.6, "ωB97M-V in C-PCM": 165.3}, {"member": "GeH(GeH₃)F–H", "ωB97M-V": 121.6, "PBE0-D3(BJ)": 105.4, "r²SCAN-D4": 66.6, "LC-ωPBE-D3(BJ)": 150.3, "ωB97M-V in C-PCM": 112.5}, {"member": "Ge(GeH₃)F₂–H", "ωB97M-V": 99.2, "PBE0-D3(BJ)": 83.1, "LC-ωPBE-D3(BJ)": 126.1, "ωB97M-V in C-PCM": 86.1}]}]}